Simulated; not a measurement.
{"property": "binding of a point defect to a dislocation", "host": "W", "host_structure": "bcc", "dislocation": "1/2⟨111⟩ screw dislocation", "burgers_vector": "1/2⟨111⟩, 2.73 Å long", "line": "⟨111⟩", "defect": "Mn in place of W", "series": ["Substitutes for W, and its vacancy, at the 1/2⟨111⟩ screw dislocation in W, by defect", "Mn in place of W at the dislocations of W, by dislocation", "Substitutional Mn at the 1/2⟨111⟩ screw dislocation in bcc elements, by host"], "definition": "The defect's energy in the perfect crystal less that at its best place found at the core, each over the same cell without it, so that a positive value means attraction. The defect is defined by the atoms added and removed, and may take any shape.", "cell": "A periodic cell of 693 atoms, 8.2 Å long along the line, has two straight dislocations of opposite sign. Each lies 24 Å from the nearest other, and the cell was strained to cancel its mean normal stresses across the line, which leaves shear stresses of up to 0.2 GPa. One dislocation takes the defect.", "method": "Plane-wave PAW DFT in our DFT code, at 0 K, with no vibrations or spin–orbit coupling. Every run has a cutoff of 330 eV (the middle of its fade, and below the program's default for many elements), with our DFT code's larger frozen core for W, and Gaussian smearing of 0.25 eV. PBEsol relaxed the structures, at its own lattice. The values in r²SCAN and RPBE are single points on those, scaled to each one's own volume. Each supercell's energy follows our DFT code's search for lower electronic states, magnetic ones included. The reference is a perfect supercell of 216 atoms with the same length along the line. Forces are under 0.02 eV/Å, with the atoms over 11 Å across the line from the defect held, on a 1×1×2 k-mesh that is shifted by a quarter step. Half-shifted meshes of 2×2×7 and 3×3×8 in the two cells, run from the same moments with no new search, change PBEsol's binding by -0.02 eV, which is added to each method's value. They also decide between places within 0.08 eV.", "search": "At the core the learned potential PET-OMat made 22 relaxations, from unlike sites and from random leaps. DFT relaxed 5 structures: the lowest of those and some sites picked for their strain or bonding. The perfect crystal was searched likewise, with 1 in DFT.", "known_errors": "This kind of calculation narrowly missed its check against measurements. r²SCAN gave 9 of 13 bindings within a factor of 1.5 (median error 18%), while H in Al, N in Fe, O in Ta and Ag in Al were 36 to 70% too weak. Differences between like cases had 13 of 16 signs right, but a median error of 53%, where 50% was allowed. That covers only the hosts Al, Fe, Ni, Cu, Ag, Ta and W. In a test with embedded-atom potentials, this cell bound a vacancy 0% more strongly in W and 6% more strongly in Fe than a cell over twice as wide. In 5 DFT repeats, a line at least half as long again changed the binding by 0.015 eV (3%) on average. In 11 random cases, a search twice as wide and from another seed changed none by over 0.03 eV (3%). On nine bindings in Al, Cu, Mo and W, eight of them in smaller cells, r²SCAN in VASP differed by 0.012 eV (2%) on average, and by at most 0.035 eV (9%). On 27 in Al, Nb and Ta it differed by 0.029 eV (4%) on average, and most for Fe, whose moments differed too: by 0.12 eV (14%) in Ta, and by 0.23 eV in Nb, where our DFT code found no binding. In 58 tests of r²SCAN, PBEsol and RPBE on small cells, these settings gave forces within 0.5% of those at 600 eV with the default cores.", "binding_energy_eV": {"PBEsol": 0.51, "r²SCAN": 0.49, "RPBE": 0.46}, "agreement": "All find attraction. They span 0.05 eV, or 10% of their mean size.", "by_place": {"about": "PBEsol's binding at each unlike place that it relaxed, on the relaxations' mesh, plus the finer meshes' change of the best place's binding. So the other rows can be 0.1 eV off.", "columns": ["x from the core's middle (Å)", "y", "the clean site's volume (% over the crystal's)", "nearest atoms", "binding (eV)"], "rows": [[0.0, 1.5, 3.4, "12 W at 2.62–3.24 Å", 0.51], [2.7, 1.5, 1.4, "12 W at 2.58–3.12 Å", 0.4], [-12.9, -12.0, 0.1, "14 W at 2.71–3.14 Å", 0.0, "between the dislocations"], [-14.2, -9.7, 0.1, "14 W at 2.70–3.15 Å", 0.0]]}, "structures_in_PBEsol": {"about": "Of the main states. Atoms are given in Å from the guest, with z along the line, and at the core y normal to {110}. The crystal's nearest neighbours are 2.73 Å apart. A Löwdin charge depends on its basis, and suits only a comparison of the two places.", "clean_core": {"atoms_unlike_the_crystal's_by_common_neighbour_analysis_in_2.73_ang_of_line": {"other": 3}}, "at_the_core": {"ang_from_the_core's_middle": 1.5, "clean_site's_Voronoi_volume_percent_over_the_crystal's": 3.4, "nearest_atoms": "12 W at 2.62–3.24 Å", "ang_off_its_site": 0.03, "host_atoms_that_moved_over_0.3_bonds": 0, "Lowdin_charge_e": 0.41, "moment_added_to_the_cell_muB": 1.8, "guest's_Hirshfeld_moment_muB": 1.85, "atoms": ["Mn 0.00 0.00 0.00", "W -2.58 -0.03 -0.42", "W 2.60 -0.03 0.38", "W 0.00 -0.03 2.69", "W 0.01 -0.03 -2.70", "W -1.28 2.18 1.06", "W 1.30 -2.26 0.88", "W -1.28 -2.26 -0.91", "W 1.30 2.17 -1.09", "W 1.30 2.18 1.63", "W -1.28 2.18 -1.66", "W -1.31 -2.30 1.82", "W 1.33 -2.30 -1.85", "W -2.64 -0.04 2.31", "W 2.66 -0.04 -2.35", "W 2.64 -0.04 3.12"]}, "in_the_perfect_crystal": {"nearest_atoms": "14 W at 2.71–3.13 Å", "ang_off_its_site": 0.0, "host_atoms_that_moved_over_0.3_bonds": 0, "Lowdin_charge_e": 0.44, "moment_added_to_the_cell_muB": 1.8, "guest's_Hirshfeld_moment_muB": 1.8, "atoms": ["Mn 0.00 0.00 0.00", "W -1.28 -2.21 0.90", "W -2.55 0.00 -0.90", "W 1.28 2.21 -0.90", "W 2.56 0.00 0.90", "W 1.28 -2.21 -0.90", "W -1.28 2.21 0.91", "W 0.00 0.00 -2.71", "W 0.00 0.00 2.71", "W 1.28 -2.21 1.81", "W -1.28 -2.21 -1.81", "W -1.28 2.21 -1.81", "W 2.56 0.00 -1.81", "W -2.56 0.00 1.81", "W 1.28 2.21 1.81"]}}, "run_times": ["PBEsol relaxation of the host alone in the dipole's cell, with a search for lower electronic states, in our DFT code (693 atoms): 180 s on one H200.", "a search of a defect's sites and shapes, with the learned potential PET-OMat, 2 runs (216 to 693 atoms): 60 to 94 s each on 16 vCPUs (AMD EPYC).", "PBEsol relaxation of the defect in the dipole's cell, with a search for lower electronic states, in our DFT code, 4 runs (693 atoms): 164 to 176 s each on one H200.", "PBEsol relaxation of the defect in the dipole's cell, with a search for lower electronic states, in our DFT code (693 atoms): 160 s on one H100.", "PBEsol single point of the host alone in the dipole's cell, on a finer mesh, in our DFT code (693 atoms): 105 s on one H100.", "PBEsol single point of the defect in the dipole's cell, on a finer mesh, in our DFT code (693 atoms): 256 s on one H200.", "r²SCAN single point of the defect in the dipole's cell, with a search for lower electronic states, in our DFT code (693 atoms): 138 s on one H200.", "r²SCAN single point of the host alone in the dipole's cell, with a search for lower electronic states, in our DFT code (693 atoms): 254 s on one H200.", "RPBE single point of the defect in the dipole's cell, with a search for lower electronic states, in our DFT code (693 atoms): 117 s on one H200.", "RPBE single point of the host alone in the dipole's cell, with a search for lower electronic states, in our DFT code (693 atoms): 140 s on one H200.", "PBEsol relaxation of the host alone in the perfect supercell, with a search for lower electronic states, in our DFT code (216 atoms): 1,036 s on 8 vCPUs (AMD EPYC).", "PBEsol relaxation of the defect in the perfect supercell, with a search for lower electronic states, in our DFT code, which lacked memory, which ended unfinished: 1,252 s on 8 vCPUs (AMD EPYC).", "PBEsol relaxation of the defect in the perfect supercell, with a search for lower electronic states, in our DFT code (216 atoms): 969 s on 16 vCPUs (AMD EPYC).", "PBEsol single point of the host alone in the perfect supercell, on a finer mesh, in our DFT code (216 atoms): 25 s on one H200.", "PBEsol single point of the defect in the perfect supercell, on a finer mesh, in our DFT code (216 atoms): 58 s on one H200.", "r²SCAN single point of the defect in the perfect supercell, with a search for lower electronic states, in our DFT code (216 atoms): 1,164 s on 8 vCPUs (AMD EPYC).", "r²SCAN single point of the host alone in the perfect supercell, with a search for lower electronic states, in our DFT code (216 atoms): 1,299 s on 8 vCPUs (AMD EPYC).", "RPBE single point of the defect in the perfect supercell, with a search for lower electronic states, in our DFT code (216 atoms): 671 s on 8 vCPUs (AMD EPYC).", "RPBE single point of the host alone in the perfect supercell, with a search for lower electronic states, in our DFT code (216 atoms): 767 s on 8 vCPUs (AMD EPYC)."]}